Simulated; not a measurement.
{"material": "P-4m2 Ga₂AsP(100) [zincblende (110)] on F-43m InSb(110)", "family": "junctions of semiconductors and insulators", "design": {"substrate": "InSb", "film": "Ga2AsP", "fit": 1}, "method": "One abrupt interface between two stoichiometric slabs in vacuum, at 0 K, with the film strained to the substrate. Indices are on the axes of each space group's standard setting. Each crystal was relaxed beforehand in r²SCAN+rVV10 in VASP. The learned potential PET-MAD ranked its faces and endings, and with D3 chose the arrangement, and but for magnetic metals and some other magnets set the film's thinning and inner displacements and each slab's far face, which DFT holds as they are. r²SCAN+rVV10 in our DFT code (PAW, 480 eV, dipole correction) relaxed up to 6 Å on each side of the interface, and the same atoms of each slab alone, for up to three pairs of endings. The values are those of the pair with the highest work of separation less the cost of its two cuts, which is the potential's less what the bare slabs gain in DFT. Band edges are those of the unstrained bulk crystals in HSE06, plus any spin–orbit shift from r²SCAN in VASP, lined up by the atoms' potentials in each slab's middle, and followed to the interface along any field there.", "check_against_measurements": {"summary": "The valence offsets were compared with published measurements on 103 pairs, whatever face was measured, and the conduction offsets on 40, many of them derived from measured gaps. They were 0.91 and 0.93 eV off (root mean square). Half of the valence offsets were within 0.38 eV, but 19 missed by over 1 eV, and the worst by 3.9 eV. Sorted afterwards, those with a face that is said to be made neutral by a partly filled plane, or with a warning of a field, did no better than predicting no change, and those with a gap of over 6 eV were about 1.2 eV off. The work and the dipole are unchecked. About a fifth of the library was added after this comparison: most of its magnets, ordered alloys and semimetals, every crystal of over 24 atoms, and those with Pr, Nd or a noble gas.", "properties": {"valence offset": {"bar": "missed, with a mean error in a change of 0.92 eV, against a bar of 0.35 and 1.76 for predicting no change", "least_change_taken_as_resolved": "0.95 eV"}, "conduction offset": {"bar": "missed, with a mean error in a change of 0.70 eV, against a bar of 0.35 and 1.42 for predicting no change", "least_change_taken_as_resolved": "0.95 eV"}}}, "known_limit": "Our DFT code often warns that a k-mesh, which is shifted off Γ, lacks the crystal's symmetry. For 107 bulk crystals with that warning, the HSE06 gaps were within 0.1 eV of VASP's. Its effect on the slabs is untested.", "warnings": ["Under this face, Ga₂AsP's ordered cell has planes with unlike shares of As and P, where a random alloy's are alike. So its bare levels and the values belong to this ordering and ending, and needn't be the alloy's.", "Ga₂AsP is a small ordered cell, which stands for a crystal whose mixed atoms are usually disordered. Its gap and band edges may differ from a random one's by a few tenths of an eV.", "Nothing tests how far the two crystals would react in time, or whether this interface could be grown. Other faces, endings or oxygen contents can give very different values."], "caution": "Some of these results are doubtful; see the notes after them.", "substrate": {"formula": "InSb", "space_group": "F-43m", "lattice_lengths_A": [6.528, 6.528, 6.528], "face": "(110)", "cells_in_the_ending": 1, "outer_planes_before_relaxing": "InSb, InSb at 2.3 Å", "on_the_relaxed_bare_face": "each element's outermost atom lies at a depth of 0.0 Å for Sb and 0.8 Å for In", "hse06_gap_eV": 0.09, "r2scan_rvv10_gap_without_spin_orbit_coupling_eV": 0.09, "spin_orbit_coupling_included": true, "bare_ionisation_energy_eV": 4.59, "bare_electron_affinity_eV": 4.5}, "film": {"formula": "Ga2AsP", "space_group": "P-4m2", "lattice_lengths_A": [3.912, 3.912, 5.561], "face": "(100)", "cells_in_the_ending": 1, "outer_planes_before_relaxing": "GaP, GaAs at 2.0 Å", "on_the_relaxed_bare_face": "each element's outermost atom lies at a depth of 0.0 Å for P, 0.5 Å for Ga and 2.1 Å for As", "note": "The lattice lengths are the unstrained crystal's, and the bare levels the strained film's.", "hse06_gap_eV": 1.76, "r2scan_rvv10_gap_without_spin_orbit_coupling_eV": 1.45, "spin_orbit_coupling_included": true, "bare_ionisation_energy_eV": 5.44, "bare_electron_affinity_eV": 3.68}, "fit": "4 cells of Ga₂AsP(100) on 3 of InSb(110), with [010] along [1-1-2], in 90.4 Å² and 156 atoms; the film is strained by +2.2% and +1.7% in the plane and −0.8% along its normal", "values": {"valence_offset_eV": -0.5, "conduction_offset_eV": 1.17, "work_of_separation_J_per_m2": 0.71, "shortest_distance_across_A": 2.57, "interface_dipole_eV": 0.35, "alignment": "straddling (type I), with the lower conduction edge in InSb and the higher valence edge in InSb"}, "standard_errors": {}, "definitions": {"valence_offset_eV": "The film's valence edge less the substrate's.", "conduction_offset_eV": "The film's conduction edge less the substrate's.", "work_of_separation_J_per_m2": "The energy to part the interface into two relaxed slabs, with the film still strained.", "shortest_distance_across_A": "The shortest distance between an atom of the substrate and one of the film.", "interface_dipole_eV": "How far joining raises the film's levels against the substrate's, from where a common vacuum level puts them."}, "search": ["the learned potential PET-MAD, with D3's dispersion, relaxed 64 placings of 2 pairs of endings, and has a work of separation of 0.69 J/m² for this one", "InSb ends, before relaxing and in one cell of its face, in InSb, InSb at 2.3 Å", "Ga₂AsP ends, before relaxing and in one cell of its face, in GaP, GaAs at 2.0 Å", "Ga₂AsP's indices are on its ordered cell's axes, and its (100) is the (110) face of its parent zincblende"], "other_endings": ["in the same DFT with Ga₂AsP ending in GaAs, GaP at 2.0 Å, which ranks 0.09 J/m² behind: valence offset −0.55 eV, conduction offset +1.12 eV, dipole +0.28 eV and work of separation 0.62 J/m², with a bare ionisation energy of 5.42 eV for Ga₂AsP and Ga–In nearest across (its joined cell's furthest atom, of Ga, moved 0.77 Å)"], "bonding": "shortest distance across 2.57 Å (P–Sb, the film's atom first); contacts within 1.17 times their covalent radii and 0.7 Å of both atoms' shortest: P–Sb 1.1 per nm² at 2.57 Å, P–In 2.2 per nm² at 2.59–2.66 Å, Ga–In 1.1 per nm² at 2.63 Å, Ga–Sb 2.2 per nm² at 2.65–2.67 Å", "structure": {"cell_A": [[4.616, 6.528, 0.0], [-9.231, 6.528, 0.0], [0.0, 0.0, 60.48]], "symbols": "In Sb In Sb In Sb In Sb In Sb In Sb In Sb In Sb In Sb In Sb In Sb In Sb In Sb In Sb In Sb In Sb In Sb In Sb In Sb In Sb In Sb In Sb In Sb In Sb In Sb In Sb In Sb In Sb In Sb In Sb Ga As Ga P Ga As Ga P Ga As Ga P Ga As Ga P Ga As Ga P Ga As Ga P Ga As Ga P Ga As Ga P Ga As Ga P Ga As Ga P Ga As Ga P Ga As Ga P Ga As Ga P Ga As Ga P Ga As Ga P Ga As Ga P Ga As Ga P Ga As Ga P Ga As Ga P Ga As Ga P Ga As Ga P Ga As Ga P Ga As Ga P Ga As Ga P", "substrate_atoms": 60, "positions_from_the_learned_potential_A": [[-2.31, 10.26, 8.64], [-4.62, 11.63, 7.83], [-4.61, 6.47, 10.33], [-2.3, 8.11, 10.42], [-2.31, 9.79, 12.7], [-4.62, 11.42, 12.7], [-4.62, 6.53, 15.0], [-2.31, 8.16, 15.0], [-2.31, 9.79, 17.31], [-4.62, 11.42, 17.31], [-4.62, 6.53, 19.62], [-2.31, 8.16, 19.62], [-2.31, 9.79, 21.93], [-4.62, 11.42, 21.93], [-4.62, 6.53, 24.24], [-2.31, 8.16, 24.24], [-2.4, 9.75, 26.5], [-4.63, 11.41, 26.49], [-4.72, 5.99, 28.79], [-2.79, 8.12, 28.75], [2.3, 3.73, 8.64], [0.0, 5.1, 7.83], [-4.61, 13.0, 10.33], [-6.92, 8.11, 10.42], [2.31, 3.26, 12.7], [-0.0, 4.9, 12.7], [0.0, 0.0, 15.0], [-6.92, 8.16, 15.0], [-6.92, 9.79, 17.31], [-0.0, 4.9, 17.31], [0.0, 0.0, 19.62], [-6.92, 8.16, 19.62], [2.31, 3.26, 21.93], [-0.0, 4.9, 21.93], [0.0, 0.0, 24.24], [-6.92, 8.16, 24.24], [2.18, 3.44, 26.5], [-0.0, 5.21, 26.76], [-4.4, 12.86, 28.87], [-6.8, 8.06, 28.63], [-2.31, 3.73, 8.64], [-4.62, 5.1, 7.83], [0.01, 6.47, 10.33], [2.31, 8.11, 10.42], [-2.31, 3.26, 12.7], [-4.62, 4.9, 12.7], [0.0, 6.53, 15.0], [-2.31, 1.63, 15.0], [-2.31, 3.26, 17.31], [-4.62, 4.9, 17.31], [0.0, 6.53, 19.62], [2.31, 8.16, 19.62], [-2.31, 3.26, 21.93], [-4.62, 4.9, 21.93], [0.0, 6.53, 24.24], [-2.31, 1.63, 24.24], [-2.07, 3.36, 26.44], [-4.59, 4.66, 26.39], [-0.08, 7.43, 28.88], [-1.93, 1.59, 28.63], [1.56, 2.76, 51.94], [-2.86, 8.34, 52.65], [-3.94, 9.09, 50.56], [-6.2, 8.24, 50.44], [-7.35, 9.05, 48.5], [-2.76, 8.26, 48.55], [-3.95, 9.09, 46.59], [-6.2, 8.24, 46.58], [-7.32, 9.06, 44.64], [-2.73, 8.25, 44.64], [-3.95, 9.09, 42.7], [-6.2, 8.24, 42.7], [-7.32, 9.06, 40.76], [-2.73, 8.25, 40.76], [-3.95, 9.09, 38.82], [-6.2, 8.24, 38.82], [-7.32, 9.06, 36.88], [-2.73, 8.25, 36.88], [-3.98, 9.1, 34.95], [-6.23, 8.24, 34.92], [-7.35, 9.03, 32.96], [-2.82, 8.25, 33.01], [-3.83, 9.19, 30.97], [-6.08, 8.27, 31.09], [-3.06, 6.03, 51.94], [1.75, 5.07, 52.65], [0.67, 5.83, 50.56], [-1.58, 4.98, 50.44], [-2.73, 5.79, 48.5], [1.85, 4.99, 48.55], [0.67, 5.82, 46.59], [-1.58, 4.98, 46.58], [-2.71, 5.79, 44.64], [1.88, 4.99, 44.64], [0.67, 5.82, 42.7], [-1.58, 4.98, 42.7], [-2.71, 5.79, 40.76], [1.88, 4.99, 40.76], [0.67, 5.82, 38.82], [-1.58, 4.98, 38.82], [-2.71, 5.79, 36.88], [1.88, 4.99, 36.88], [0.69, 5.84, 34.96], [-1.56, 4.99, 34.94], [-2.69, 5.77, 33.0], [2.0, 4.93, 33.04], [0.34, 5.89, 31.65], [-1.7, 5.06, 30.96], [3.87, 6.03, 51.94], [-5.17, 5.07, 52.65], [-6.25, 5.83, 50.56], [-3.89, 11.51, 50.44], [-5.04, 12.31, 48.5], [-5.07, 4.99, 48.55], [-6.25, 5.82, 46.59], [-3.89, 11.5, 46.58], [-5.02, 12.32, 44.64], [-5.04, 4.99, 44.64], [-6.25, 5.82, 42.7], [-3.89, 11.5, 42.7], [-5.02, 12.32, 40.76], [-5.04, 4.99, 40.76], [-6.25, 5.82, 38.82], [-3.89, 11.5, 38.82], [-5.02, 12.32, 36.88], [-5.04, 4.99, 36.88], [-6.25, 5.85, 34.96], [-3.89, 11.52, 34.94], [-4.92, 12.35, 32.95], [-5.01, 4.96, 33.07], [-6.04, 5.81, 31.08], [-3.74, 11.59, 31.02], [-0.75, 9.29, 51.94], [-0.55, 1.81, 52.65], [-1.64, 2.57, 50.56], [0.73, 8.24, 50.44], [-0.42, 9.05, 48.5], [-0.46, 1.73, 48.55], [-1.64, 2.56, 46.59], [0.72, 8.24, 46.58], [-0.4, 9.06, 44.64], [-0.42, 1.72, 44.64], [-1.64, 2.56, 42.7], [0.72, 8.24, 42.7], [-0.4, 9.06, 40.76], [-0.42, 1.72, 40.76], [-1.64, 2.56, 38.82], [0.72, 8.24, 38.82], [-0.4, 9.06, 36.88], [-0.42, 1.72, 36.88], [-1.6, 2.57, 34.9], [0.75, 8.24, 34.99], [-0.54, 9.06, 33.18], [-0.44, 1.74, 32.88], [-1.84, 2.66, 31.05], [0.59, 8.19, 31.34]], "relaxed_positions_A": [[-2.31, 10.26, 8.64], [-4.62, 11.63, 7.83], [-4.61, 6.47, 10.33], [-2.3, 8.11, 10.42], [-2.31, 9.79, 12.7], [-4.62, 11.42, 12.7], [-4.62, 6.53, 15.0], [-2.31, 8.16, 15.0], [-2.31, 9.79, 17.31], [-4.62, 11.42, 17.31], [-4.62, 6.53, 19.62], [-2.31, 8.16, 19.62], [-2.31, 9.79, 21.93], [-4.62, 11.42, 21.93], [-4.62, 6.53, 24.24], [-2.31, 8.16, 24.24], [-2.41, 9.73, 26.51], [-4.62, 11.4, 26.48], [-4.73, 5.99, 28.79], [-2.78, 8.1, 28.76], [2.3, 3.73, 8.64], [0.0, 5.1, 7.83], [-4.61, 13.0, 10.33], [-6.92, 8.11, 10.42], [2.31, 3.26, 12.7], [0.0, 4.9, 12.7], [0.0, 0.0, 15.0], [-6.92, 8.16, 15.0], [-6.92, 9.79, 17.31], [0.0, 4.9, 17.31], [0.0, 0.0, 19.62], [-6.92, 8.16, 19.62], [2.31, 3.26, 21.93], [0.0, 4.9, 21.93], [0.0, 0.0, 24.24], [-6.92, 8.16, 24.24], [2.18, 3.44, 26.49], [-0.0, 5.22, 26.75], [-4.41, 12.84, 28.87], [-6.82, 8.08, 28.63], [-2.31, 3.73, 8.64], [-4.62, 5.1, 7.83], [0.01, 6.47, 10.33], [2.31, 8.11, 10.42], [-2.31, 3.26, 12.7], [-4.62, 4.9, 12.7], [0.0, 6.53, 15.0], [-2.31, 1.63, 15.0], [-2.31, 3.26, 17.31], [-4.62, 4.9, 17.31], [0.0, 6.53, 19.62], [2.31, 8.16, 19.62], [-2.31, 3.26, 21.93], [-4.62, 4.9, 21.93], [0.0, 6.53, 24.24], [-2.31, 1.63, 24.24], [-2.07, 3.36, 26.43], [-4.6, 4.65, 26.38], [-0.07, 7.43, 28.87], [-1.92, 1.62, 28.64], [1.56, 2.76, 51.96], [-2.86, 8.33, 52.67], [-3.94, 9.09, 50.59], [-6.2, 8.24, 50.46], [-7.34, 9.05, 48.52], [-2.76, 8.25, 48.57], [-3.94, 9.08, 46.61], [-6.2, 8.24, 46.6], [-7.32, 9.05, 44.66], [-2.73, 8.25, 44.66], [-3.94, 9.08, 42.72], [-6.2, 8.24, 42.72], [-7.32, 9.05, 40.78], [-2.73, 8.25, 40.78], [-3.94, 9.08, 38.84], [-6.2, 8.24, 38.84], [-7.32, 9.05, 36.9], [-2.73, 8.25, 36.9], [-3.99, 9.11, 34.97], [-6.23, 8.24, 34.95], [-7.34, 9.02, 32.97], [-2.83, 8.25, 33.02], [-3.83, 9.19, 30.97], [-6.08, 8.25, 31.09], [-3.05, 6.02, 51.96], [1.76, 5.07, 52.67], [0.67, 5.83, 50.59], [-1.58, 4.97, 50.46], [-2.73, 5.78, 48.52], [1.85, 4.99, 48.57], [0.67, 5.82, 46.61], [-1.58, 4.97, 46.6], [-2.71, 5.79, 44.66], [1.89, 4.98, 44.66], [0.67, 5.82, 42.72], [-1.58, 4.97, 42.72], [-2.71, 5.79, 40.78], [1.89, 4.98, 40.78], [0.67, 5.82, 38.84], [-1.58, 4.97, 38.84], [-2.71, 5.79, 36.9], [1.89, 4.98, 36.9], [0.69, 5.84, 34.97], [-1.56, 4.99, 34.96], [-2.7, 5.77, 33.02], [2.0, 4.93, 33.03], [0.33, 5.89, 31.66], [-1.72, 5.04, 30.98], [3.87, 6.02, 51.96], [-5.17, 5.07, 52.67], [-6.25, 5.83, 50.59], [-3.89, 11.5, 50.46], [-5.04, 12.31, 48.52], [-5.07, 4.99, 48.57], [-6.25, 5.82, 46.61], [-3.89, 11.5, 46.6], [-5.01, 12.32, 44.66], [-5.04, 4.98, 44.66], [-6.25, 5.82, 42.72], [-3.89, 11.5, 42.72], [-5.01, 12.32, 40.78], [-5.04, 4.98, 40.78], [-6.25, 5.82, 38.84], [-3.89, 11.5, 38.84], [-5.01, 12.32, 36.9], [-5.04, 4.98, 36.9], [-6.26, 5.85, 34.98], [-3.89, 11.52, 34.95], [-4.91, 12.35, 32.96], [-5.01, 4.95, 33.09], [-6.02, 5.8, 31.07], [-3.74, 11.58, 31.03], [-0.75, 9.29, 51.96], [-0.55, 1.8, 52.67], [-1.63, 2.56, 50.59], [0.73, 8.24, 50.46], [-0.42, 9.05, 48.52], [-0.45, 1.73, 48.57], [-1.64, 2.56, 46.61], [0.73, 8.24, 46.6], [-0.4, 9.05, 44.66], [-0.42, 1.72, 44.66], [-1.64, 2.56, 42.72], [0.73, 8.24, 42.72], [-0.4, 9.05, 40.78], [-0.42, 1.72, 40.78], [-1.64, 2.56, 38.84], [0.73, 8.24, 38.84], [-0.4, 9.05, 36.9], [-0.42, 1.72, 36.9], [-1.6, 2.58, 34.92], [0.75, 8.24, 35.0], [-0.54, 9.04, 33.18], [-0.44, 1.74, 32.9], [-1.85, 2.65, 31.08], [0.57, 8.19, 31.34]], "largest_force_eV_per_A": 0.021}, "notes_on_the_results": {"warnings": ["r²SCAN inverts InSb's bands, at least with spin–orbit coupling, so its shifts are those of its p and s levels at Γ, which were told apart once beforehand. Its edges are less sure for that."]}, "run_times": ["structure search with the learned potential PET-MAD and D3 (156 atoms): 442 s on 16 vCPUs (AMD EPYC).", "r²SCAN+rVV10 potentials and edges of a bulk crystal in our DFT code, 2 runs (2 to 4 atoms): 5 to 7 s each on 16 vCPUs (AMD EPYC, Intel Xeon).", "HSE06 band edges of a bulk crystal in our DFT code, 2 runs (2 to 4 atoms): 6 s each on 16 vCPUs (AMD EPYC).", "r²SCAN+rVV10 relaxation of a slab in our DFT code, 5 runs (60 to 156 atoms): 58 to 364 s each on 16 vCPUs (AMD EPYC).", "r²SCAN+rVV10 single point of a slab in our DFT code, 5 runs (60 to 156 atoms): 36 to 367 s each on 16 vCPUs (AMD EPYC, Intel Xeon)."]}